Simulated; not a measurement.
{"material": "R3m MoS₂(0001) on I-42m Cu₂ZnSiTe₄(110)", "family": "junctions of semiconductors and insulators", "design": {"substrate": "Cu2ZnSiTe4", "film": "MoS2 R3m", "fit": 1}, "method": "One abrupt interface between two stoichiometric slabs in vacuum, at 0 K, with the film strained to the substrate. Indices are on the axes of each space group's standard setting. Each crystal was relaxed beforehand in r²SCAN+rVV10 in VASP. The learned potential PET-MAD ranked its faces and endings, and with D3 chose the arrangement, and but for magnetic metals and some other magnets set the film's thinning and inner displacements and each slab's far face, which DFT holds as they are. r²SCAN+rVV10 in our DFT code (PAW, 480 eV, dipole correction) relaxed up to 6 Å on each side of the interface, and the same atoms of each slab alone, for up to three pairs of endings. The values are those of the pair with the highest work of separation less the cost of its two cuts, which is the potential's less what the bare slabs gain in DFT. Band edges are those of the unstrained bulk crystals in HSE06, plus any spin–orbit shift from r²SCAN in VASP, lined up by the atoms' potentials in each slab's middle, and followed to the interface along any field there.", "check_against_measurements": {"summary": "The valence offsets were compared with published measurements on 103 pairs, whatever face was measured, and the conduction offsets on 40, many of them derived from measured gaps. They were 0.91 and 0.93 eV off (root mean square). Half of the valence offsets were within 0.38 eV, but 19 missed by over 1 eV, and the worst by 3.9 eV. Sorted afterwards, those with a face that is said to be made neutral by a partly filled plane, or with a warning of a field, did no better than predicting no change, and those with a gap of over 6 eV were about 1.2 eV off. The work and the dipole are unchecked. About a fifth of the library was added after this comparison: most of its magnets, ordered alloys and semimetals, every crystal of over 24 atoms, and those with Pr, Nd or a noble gas.", "properties": {"valence offset": {"bar": "missed, with a mean error in a change of 0.92 eV, against a bar of 0.35 and 1.76 for predicting no change", "least_change_taken_as_resolved": "0.95 eV"}, "conduction offset": {"bar": "missed, with a mean error in a change of 0.70 eV, against a bar of 0.35 and 1.42 for predicting no change", "least_change_taken_as_resolved": "0.95 eV"}}}, "known_limit": "Our DFT code often warns that a k-mesh, which is shifted off Γ, lacks the crystal's symmetry. For 107 bulk crystals with that warning, the HSE06 gaps were within 0.1 eV of VASP's. Its effect on the slabs is untested.", "warnings": ["Nothing tests how far the two crystals would react in time, or whether this interface could be grown. Other faces, endings or oxygen contents can give very different values."], "caution": "Some of these results are doubtful; see the notes after them.", "substrate": {"formula": "Cu2ZnSiTe4", "space_group": "I-42m", "lattice_lengths_A": [5.952, 5.952, 11.845], "face": "(110)", "cells_in_the_ending": 1, "outer_planes_before_relaxing": "CuTe, ZnSiTe₂ at 2.1 Å (the cut goes through a plane of Cu₂Te₂, and leaves it partly filled, with CuTe)", "on_the_relaxed_bare_face": "each element's outermost atom lies at a depth of 0.0 Å for Te, 0.8 Å for Cu, 2.1 Å for Si and 2.8 Å for Zn", "hse06_gap_eV": 0.88, "r2scan_rvv10_gap_without_spin_orbit_coupling_eV": 0.5, "spin_orbit_coupling_included": true, "bare_ionisation_energy_eV": 5.13, "bare_electron_affinity_eV": 4.25}, "film": {"formula": "MoS2", "space_group": "R3m", "lattice_lengths_A": [3.178, 3.178, 18.608], "face": "(0001)", "cells_in_the_ending": 1, "outer_planes_before_relaxing": "S, Mo at 1.6 Å", "on_the_relaxed_bare_face": "each element's outermost atom lies at a depth of 0.0 Å for S and 1.5 Å for Mo", "note": "The lattice lengths are the unstrained crystal's, and the bare levels the strained film's.", "hse06_gap_eV": 1.41, "r2scan_rvv10_gap_without_spin_orbit_coupling_eV": 1.02, "spin_orbit_coupling_included": true, "bare_ionisation_energy_eV": 5.81, "bare_electron_affinity_eV": 4.4}, "fit": "11 cells of MoS₂(0001) on 2 of Cu₂ZnSiTe₄(110), with [41-50] along [1-10], in 99.7 Å² and 228 atoms; the film is strained by +5.0% and −1.3% in the plane and −0.5% along its normal", "values": {"valence_offset_eV": -0.67, "conduction_offset_eV": -0.14, "work_of_separation_J_per_m2": 0.27, "shortest_distance_across_A": 2.25, "interface_dipole_eV": 0.01, "alignment": "between types I and II, as the two conduction edges are nearly level"}, "standard_errors": {}, "definitions": {"valence_offset_eV": "The film's valence edge less the substrate's.", "conduction_offset_eV": "The film's conduction edge less the substrate's.", "work_of_separation_J_per_m2": "The energy to part the interface into two relaxed slabs, with the film still strained.", "shortest_distance_across_A": "The shortest distance between an atom of the substrate and one of the film.", "interface_dipole_eV": "How far joining raises the film's levels against the substrate's, from where a common vacuum level puts them."}, "search": ["the learned potential PET-MAD, with D3's dispersion, relaxed 32 placings, and has a work of separation of 0.27 J/m² for this one", "Cu₂ZnSiTe₄ ends, before relaxing and in one cell of its face, in CuTe, ZnSiTe₂ at 2.1 Å (the cut goes through a plane of Cu₂Te₂, and leaves it partly filled, with CuTe)", "MoS₂ ends, before relaxing and in one cell of its face, in S, Mo at 1.6 Å"], "other_endings": [], "bonding": "shortest distance across 2.25 Å (S–Cu, the film's atom first); contacts within 1.17 times their covalent radii and 0.7 Å of both atoms' shortest: S–Cu 2.0 per nm² at 2.25–2.26 Å", "structure": {"cell_A": [[4.876, 6.861, 0.0], [-9.656, 6.861, 0.0], [0.0, 0.0, 64.0]], "symbols": "Cu Te Zn Si Te Te Te Cu Cu Te Zn Si Te Te Te Cu Cu Te Zn Si Te Te Te Cu Cu Te Zn Si Te Te Te Cu Cu Te Zn Si Te Te Te Cu Cu Te Zn Si Te Te Te Cu Cu Te Zn Si Te Te Te Cu Cu Te Zn Si Te Te Te Cu Cu Te Zn Si Te Te Te Cu Cu Te Zn Si Te Te Te Cu Cu Te Zn Si Te Te Te Cu Cu Te Zn Si Te Te Te Cu S Mo S S Mo S S Mo S S Mo S S Mo S S Mo S S Mo S S Mo S S Mo S S Mo S S Mo S S Mo S S Mo S S Mo S S Mo S S Mo S S Mo S S Mo S S Mo S S Mo S S Mo S S Mo S S Mo S S Mo S S Mo S S Mo S S Mo S S Mo S S Mo S S Mo S S Mo S S Mo S S Mo S S Mo S S Mo S S Mo S S Mo S S Mo S S Mo S S Mo S S Mo S S Mo S S Mo S S Mo S", "substrate_atoms": 96, "positions_from_the_learned_potential_A": [[-5.42, 7.35, 8.15], [-3.2, 7.82, 7.37], [-6.77, 10.19, 10.17], [-2.46, 6.84, 9.5], [-7.26, 7.66, 9.7], [-4.56, 11.17, 9.3], [-3.57, 7.76, 11.64], [-3.73, 10.33, 11.57], [-5.94, 6.87, 11.74], [1.15, 4.33, 11.82], [-2.39, 6.86, 13.82], [2.44, 3.43, 13.82], [-4.79, 11.06, 13.82], [-7.15, 7.74, 13.82], [1.19, 4.32, 15.85], [-6.02, 6.86, 15.92], [-3.58, 10.29, 15.92], [-3.64, 7.75, 15.99], [2.44, 3.43, 18.02], [-2.39, 6.86, 18.02], [-7.22, 7.63, 18.02], [-4.71, 11.17, 18.02], [-3.64, 7.75, 20.06], [-3.58, 10.29, 20.13], [-6.02, 6.86, 20.13], [1.19, 4.32, 20.2], [-2.39, 6.86, 22.23], [2.44, 3.43, 22.23], [-4.79, 11.06, 22.23], [-7.15, 7.74, 22.23], [1.19, 4.32, 24.27], [-6.02, 6.86, 24.34], [-3.58, 10.29, 24.34], [-3.64, 7.75, 24.4], [2.44, 3.43, 26.44], [-2.39, 6.86, 26.44], [-7.22, 7.63, 26.44], [-4.71, 11.17, 26.44], [-3.64, 7.73, 28.49], [-3.56, 10.31, 28.59], [-6.18, 6.96, 28.72], [1.19, 4.36, 28.49], [-9.2, 6.69, 30.14], [2.37, 3.5, 30.57], [-4.76, 11.03, 30.76], [-7.04, 7.84, 30.99], [1.26, 4.87, 32.29], [-0.88, 3.73, 32.9], [1.84, 7.35, 8.15], [-0.81, 0.96, 7.37], [-4.38, 3.33, 10.17], [4.81, 6.84, 9.5], [0.01, 7.66, 9.7], [-2.17, 4.31, 9.3], [-1.18, 0.9, 11.64], [-1.34, 3.47, 11.57], [1.33, 6.87, 11.74], [-1.24, 11.19, 11.82], [-0.0, 0.0, 13.82], [0.05, 10.29, 13.82], [-2.4, 4.2, 13.82], [0.12, 7.74, 13.82], [-1.2, 11.18, 15.85], [1.24, 6.86, 15.92], [-1.2, 3.43, 15.92], [3.62, 7.75, 15.99], [-4.83, 3.43, 18.02], [4.88, 6.86, 18.02], [0.04, 7.63, 18.02], [-2.32, 4.31, 18.02], [-1.25, 0.89, 20.06], [-1.2, 3.43, 20.13], [1.24, 6.86, 20.13], [-6.08, 4.32, 20.2], [-0.0, 0.0, 22.23], [0.05, 10.29, 22.23], [-2.4, 4.2, 22.23], [0.12, 7.74, 22.23], [-6.08, 4.32, 24.27], [1.24, 6.86, 24.34], [-1.2, 3.43, 24.34], [-1.25, 0.89, 24.4], [-4.83, 3.43, 26.44], [-0.0, 0.0, 26.44], [0.04, 7.63, 26.44], [-2.32, 4.31, 26.44], [-1.26, 0.9, 28.47], [-1.21, 3.49, 28.63], [1.14, 6.93, 28.68], [-6.07, 4.39, 28.47], [-1.95, 6.57, 30.15], [-0.08, 10.28, 30.53], [-2.41, 4.08, 30.84], [0.2, 7.76, 30.93], [-5.99, 4.68, 32.36], [-3.53, 11.06, 32.98], [-6.15, 4.94, 56.63], [-4.82, 6.2, 55.09], [-6.15, 4.94, 53.55], [-7.89, 5.62, 50.52], [-6.55, 6.88, 48.98], [-7.89, 5.62, 47.44], [-6.56, 6.87, 44.35], [-6.12, 5.01, 42.81], [-6.56, 6.87, 41.27], [-6.1, 5.06, 38.3], [-4.75, 6.34, 36.76], [-6.1, 5.08, 35.3], [-3.07, 5.56, 56.63], [-1.74, 6.82, 55.09], [-3.07, 5.56, 53.55], [-4.8, 6.25, 50.52], [-3.47, 7.51, 48.98], [-4.8, 6.25, 47.44], [-3.47, 7.5, 44.35], [-3.04, 5.64, 42.81], [-3.47, 7.49, 41.27], [-2.99, 5.67, 38.26], [-1.69, 6.94, 36.71], [-3.04, 5.7, 35.18], [-2.17, 8.68, 56.63], [-0.84, 9.94, 55.09], [-2.17, 8.68, 53.55], [-3.91, 9.37, 50.52], [-2.57, 10.63, 48.98], [-3.91, 9.36, 47.44], [-2.58, 10.61, 44.35], [-2.14, 8.76, 42.81], [-2.58, 10.61, 41.27], [-2.13, 8.79, 38.27], [-0.79, 10.04, 36.74], [-2.11, 8.8, 35.17], [-0.88, 3.07, 56.63], [0.45, 4.33, 55.09], [-0.88, 3.06, 53.55], [-2.61, 3.75, 50.52], [-1.28, 5.01, 48.98], [-2.61, 3.75, 47.44], [-1.28, 5.0, 44.35], [-0.85, 3.14, 42.81], [-1.28, 5.0, 41.27], [-0.83, 3.18, 38.2], [0.51, 4.45, 36.67], [-0.85, 3.2, 35.11], [0.02, 6.18, 56.63], [1.35, 7.45, 55.09], [0.02, 6.18, 53.55], [-1.72, 6.87, 50.52], [-0.38, 8.13, 48.98], [-1.72, 6.87, 47.44], [-0.39, 8.12, 44.35], [0.05, 6.26, 42.81], [-0.39, 8.12, 41.27], [0.08, 6.3, 38.23], [1.4, 7.57, 36.68], [0.05, 6.32, 35.15], [0.91, 9.3, 56.63], [-2.63, 3.7, 55.09], [0.91, 9.3, 53.55], [-0.82, 9.99, 50.52], [-4.36, 4.39, 48.98], [-0.82, 9.99, 47.44], [-4.37, 4.38, 44.35], [0.94, 9.38, 42.81], [-4.37, 4.37, 41.27], [0.98, 9.41, 38.25], [-2.6, 3.83, 36.69], [0.94, 9.43, 35.15], [-8.35, 7.43, 56.63], [-7.01, 8.69, 55.09], [-8.34, 7.43, 53.55], [-0.42, 1.26, 50.52], [0.91, 2.52, 48.98], [-0.42, 1.26, 47.44], [0.91, 2.51, 44.35], [-8.31, 7.51, 42.81], [0.91, 2.5, 41.27], [-8.32, 7.57, 38.26], [-6.96, 8.8, 36.73], [-8.27, 7.54, 35.17], [2.21, 3.69, 56.63], [-6.12, 11.81, 55.09], [2.21, 3.69, 53.55], [0.47, 4.38, 50.52], [1.81, 5.64, 48.98], [0.47, 4.37, 47.44], [1.8, 5.62, 44.35], [2.24, 3.77, 42.81], [1.8, 5.62, 41.27], [2.26, 3.82, 38.23], [3.59, 5.06, 36.67], [2.28, 3.76, 35.18], [3.1, 6.81, 56.63], [-0.44, 1.21, 55.09], [3.1, 6.81, 53.55], [1.37, 7.5, 50.52], [-2.17, 1.89, 48.98], [1.37, 7.49, 47.44], [-2.18, 1.88, 44.35], [3.13, 6.88, 42.81], [-2.18, 1.88, 41.27], [3.15, 6.92, 38.21], [-0.39, 1.31, 36.67], [3.15, 6.92, 35.13], [-5.26, 8.06, 56.63], [-3.93, 9.32, 55.09], [-5.26, 8.06, 53.55], [-6.99, 8.74, 50.52], [-5.66, 10.0, 48.98], [-6.99, 8.74, 47.44], [-5.66, 9.99, 44.35], [-5.23, 8.13, 42.81], [-5.67, 9.99, 41.27], [-5.21, 8.19, 38.28], [-3.87, 9.42, 36.71], [-5.2, 8.15, 35.19], [-4.36, 11.17, 56.63], [-3.03, 12.44, 55.09], [-4.36, 11.17, 53.55], [-6.1, 11.86, 50.52], [-4.76, 13.12, 48.98], [-6.1, 11.86, 47.44], [-4.77, 13.11, 44.35], [-4.33, 11.25, 42.81], [-4.77, 13.11, 41.27], [-4.34, 11.29, 38.24], [-7.87, 5.71, 36.75], [-4.26, 11.28, 35.14]], "relaxed_positions_A": [[-5.42, 7.35, 8.15], [-3.2, 7.82, 7.37], [-6.77, 10.19, 10.17], [-2.46, 6.84, 9.5], [-7.26, 7.66, 9.7], [-4.56, 11.17, 9.3], [-3.57, 7.76, 11.64], [-3.73, 10.33, 11.57], [-5.94, 6.87, 11.74], [1.15, 4.33, 11.82], [-2.39, 6.86, 13.82], [2.44, 3.43, 13.82], [-4.79, 11.06, 13.82], [-7.15, 7.74, 13.82], [1.19, 4.32, 15.85], [-6.02, 6.86, 15.92], [-3.58, 10.29, 15.92], [-3.64, 7.75, 15.99], [2.44, 3.43, 18.02], [-2.39, 6.86, 18.02], [-7.22, 7.63, 18.02], [-4.71, 11.17, 18.02], [-3.64, 7.75, 20.06], [-3.58, 10.29, 20.13], [-6.02, 6.86, 20.13], [1.19, 4.32, 20.2], [-2.39, 6.86, 22.23], [2.44, 3.43, 22.23], [-4.79, 11.06, 22.23], [-7.15, 7.74, 22.23], [1.19, 4.32, 24.27], [-6.02, 6.86, 24.34], [-3.58, 10.29, 24.34], [-3.64, 7.75, 24.4], [2.44, 3.43, 26.44], [-2.39, 6.86, 26.44], [-7.22, 7.63, 26.44], [-4.71, 11.17, 26.44], [-3.65, 7.74, 28.5], [-3.57, 10.31, 28.59], [-6.16, 6.96, 28.69], [1.17, 4.36, 28.49], [-9.23, 6.69, 30.14], [2.35, 3.5, 30.56], [-4.78, 11.03, 30.76], [-7.05, 7.84, 30.95], [1.24, 4.85, 32.3], [-0.91, 3.72, 32.91], [1.84, 7.35, 8.15], [-0.81, 0.96, 7.37], [-4.38, 3.33, 10.17], [4.81, 6.84, 9.5], [0.01, 7.66, 9.7], [-2.17, 4.31, 9.3], [-1.18, 0.9, 11.64], [-1.34, 3.47, 11.57], [1.33, 6.87, 11.74], [-1.24, 11.19, 11.82], [0.0, 0.0, 13.82], [0.05, 10.29, 13.82], [-2.4, 4.2, 13.82], [0.12, 7.74, 13.82], [-1.2, 11.18, 15.85], [1.24, 6.86, 15.92], [-1.2, 3.43, 15.92], [3.62, 7.75, 15.99], [-4.83, 3.43, 18.02], [4.88, 6.86, 18.02], [0.04, 7.63, 18.02], [-2.32, 4.31, 18.02], [-1.25, 0.89, 20.06], [-1.2, 3.43, 20.13], [1.24, 6.86, 20.13], [-6.08, 4.32, 20.2], [0.0, 0.0, 22.23], [0.05, 10.29, 22.23], [-2.4, 4.2, 22.23], [0.12, 7.74, 22.23], [-6.08, 4.32, 24.27], [1.24, 6.86, 24.34], [-1.2, 3.43, 24.34], [-1.25, 0.89, 24.4], [-4.83, 3.43, 26.44], [0.0, 0.0, 26.44], [0.04, 7.63, 26.44], [-2.32, 4.31, 26.44], [-1.27, 0.9, 28.48], [-1.23, 3.49, 28.63], [1.15, 6.91, 28.64], [-6.1, 4.41, 28.46], [-1.98, 6.59, 30.16], [-0.09, 10.28, 30.5], [-2.42, 4.1, 30.84], [0.21, 7.78, 30.86], [-5.98, 4.57, 32.43], [-3.55, 11.08, 33.0], [-6.16, 4.91, 56.65], [-4.83, 6.17, 55.12], [-6.16, 4.91, 53.58], [-7.89, 5.59, 50.55], [-6.56, 6.86, 49.01], [-7.89, 5.59, 47.47], [-6.56, 6.84, 44.38], [-6.13, 4.98, 42.84], [-6.56, 6.84, 41.3], [-6.11, 5.06, 38.3], [-4.76, 6.34, 36.77], [-6.11, 5.09, 35.3], [-3.07, 5.53, 56.65], [-1.74, 6.79, 55.12], [-3.07, 5.53, 53.58], [-4.8, 6.22, 50.55], [-3.47, 7.48, 49.01], [-4.81, 6.22, 47.47], [-3.48, 7.47, 44.38], [-3.04, 5.61, 42.84], [-3.48, 7.46, 41.3], [-2.99, 5.67, 38.26], [-1.68, 6.95, 36.72], [-3.04, 5.71, 35.18], [-2.18, 8.65, 56.65], [-0.85, 9.91, 55.12], [-2.18, 8.65, 53.58], [-3.91, 9.34, 50.55], [-2.58, 10.6, 49.01], [-3.91, 9.34, 47.47], [-2.58, 10.58, 44.38], [-2.14, 8.73, 42.84], [-2.58, 10.58, 41.3], [-2.12, 8.79, 38.26], [-0.79, 10.06, 36.74], [-2.11, 8.81, 35.18], [-0.88, 3.04, 56.65], [0.45, 4.3, 55.12], [-0.88, 3.04, 53.58], [-2.61, 3.72, 50.55], [-1.28, 4.98, 49.01], [-2.62, 3.72, 47.47], [-1.29, 4.97, 44.38], [-0.85, 3.11, 42.84], [-1.29, 4.97, 41.3], [-0.82, 3.19, 38.18], [0.51, 4.45, 36.65], [-0.86, 3.21, 35.1], [0.01, 6.15, 56.65], [1.34, 7.42, 55.12], [0.01, 6.15, 53.58], [-1.72, 6.84, 50.55], [-0.39, 8.1, 49.01], [-1.72, 6.84, 47.47], [-0.39, 8.09, 44.38], [0.05, 6.23, 42.84], [-0.39, 8.09, 41.3], [0.09, 6.29, 38.21], [1.4, 7.57, 36.67], [0.05, 6.32, 35.15], [0.91, 9.27, 56.65], [-2.64, 3.67, 55.12], [0.91, 9.27, 53.58], [-0.82, 9.96, 50.55], [-4.37, 4.36, 49.01], [-0.82, 9.96, 47.47], [-4.37, 4.35, 44.38], [0.94, 9.35, 42.84], [-4.37, 4.34, 41.3], [0.98, 9.41, 38.24], [-2.6, 3.84, 36.69], [0.93, 9.45, 35.15], [-8.35, 7.4, 56.65], [-7.02, 8.66, 55.12], [-8.35, 7.4, 53.58], [-0.42, 1.23, 50.55], [0.91, 2.49, 49.01], [-0.43, 1.23, 47.47], [0.9, 2.48, 44.38], [-8.32, 7.48, 42.84], [0.9, 2.47, 41.3], [-8.32, 7.58, 38.25], [-6.96, 8.81, 36.72], [-8.27, 7.54, 35.17], [2.2, 3.66, 56.65], [-6.12, 11.78, 55.12], [2.2, 3.66, 53.58], [0.47, 4.35, 50.55], [1.8, 5.61, 49.01], [0.47, 4.34, 47.47], [1.8, 5.59, 44.38], [2.24, 3.74, 42.84], [1.8, 5.59, 41.3], [2.25, 3.83, 38.22], [3.59, 5.07, 36.67], [2.28, 3.77, 35.17], [3.1, 6.78, 56.65], [-0.45, 1.18, 55.12], [3.1, 6.78, 53.58], [1.37, 7.47, 50.55], [-2.18, 1.87, 49.01], [1.37, 7.46, 47.47], [-2.18, 1.85, 44.38], [3.13, 6.86, 42.84], [-2.18, 1.85, 41.3], [3.16, 6.93, 38.2], [-0.39, 1.33, 36.66], [3.15, 6.92, 35.12], [-5.26, 8.03, 56.65], [-3.93, 9.29, 55.12], [-5.26, 8.03, 53.58], [-7.0, 8.71, 50.55], [-5.66, 9.97, 49.01], [-7.0, 8.71, 47.47], [-5.67, 9.96, 44.38], [-5.23, 8.1, 42.84], [-5.67, 9.96, 41.3], [-5.21, 8.2, 38.27], [-3.87, 9.43, 36.72], [-5.2, 8.16, 35.19], [-4.37, 11.14, 56.65], [-3.04, 12.41, 55.12], [-4.37, 11.14, 53.58], [-6.1, 11.83, 50.55], [-4.77, 13.09, 49.01], [-6.1, 11.83, 47.47], [-4.77, 13.08, 44.38], [-4.34, 11.22, 42.84], [-4.77, 13.08, 41.3], [-4.34, 11.29, 38.23], [-7.86, 5.71, 36.76], [-4.25, 11.29, 35.13]], "largest_force_eV_per_A": 0.043}, "notes_on_the_results": {"warnings": ["Cu₂ZnSiTe₄'s bare levels, and so the dipole, are those of its partly filled plane, and may be far from a real surface's. So may the line-up, where the crystals hardly bond."]}, "run_times": ["structure search with the learned potential PET-MAD and D3 (228 atoms): 320 s on 16 vCPUs (Intel Xeon).", "r²SCAN+rVV10 potentials and edges of a bulk crystal in our DFT code, 2 runs (3 to 8 atoms): 8 to 9 s each on 16 vCPUs (AMD EPYC).", "HSE06 band edges of a bulk crystal in our DFT code, 2 runs (3 to 8 atoms): 17 s each on 16 vCPUs (AMD EPYC).", "r²SCAN+rVV10 relaxation of a slab in our DFT code, 3 runs (96 to 228 atoms): 119 to 1,054 s each on 16 vCPUs (Intel Xeon).", "r²SCAN+rVV10 single point of a slab in our DFT code (228 atoms): 360 s on 60 vCPUs (Intel Xeon).", "r²SCAN+rVV10 single point of a slab in our DFT code, 2 runs (96 to 132 atoms): 121 to 227 s each on 16 vCPUs (Intel Xeon)."]}